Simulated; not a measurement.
{"formula": "La2GeB2O8", "space_group": "Pbcn", "property": "Bader charges", "method": {"name": "r²SCAN, with Bader's analysis of the density", "program": "our DFT code", "known_error": "In our tests on over 100 crystals, our DFT code's and VASP's mean charges of an element differed by 0.01 e in the median, and by about 0.3 e at most, in perchlorates, where our DFT code's match a calculation with all the electrons."}, "notes": ["Sites are numbered by element in the order of the structure's list, and are given only where an element's atoms differ by 0.05 e or more.", "A Bader charge is not an oxidation state: in a salt it's usually smaller, and in an alloy it also counts how the atoms share the space.", "Our own script averages the atoms' charges, and gives any maximum of the density on a bond between two like atoms of a non-metal or metalloid to those atoms.", "The remaining notes are on the crystal's structure and ground state.", "The gap in r²SCAN is typically 20 to 30% too narrow, by our tests."], "values": {"mean_charges_e": {"La": 2.25, "Ge": 2.46, "B": 2.42, "O": -1.47}, "charges_of_unlike_sites_e": {"O1": -1.33, "O2": -1.44, "O3": -1.52, "O4": -1.6}, "mean_basin_volumes_Å3": {"La": 17.9, "Ge": 7.8, "B": 1.2, "O": 13.4}}, "structure": {"cell": {"a": 13.911, "b": 4.55, "c": 9.665}, "sites": [["La", "8d", 0.1404, 0.041, 0.0263], ["Ge", "4c", 0, 0.5783, 0.25], ["B", "8d", 0.2005, 0.4653, 0.2947], ["O", "8d", 0.0051, 0.2057, 0.8971], ["O", "8d", 0.1056, 0.3588, 0.2338], ["O", "8d", 0.193, 0.4614, 0.4425], ["O", "8d", 0.2226, 0.235, 0.7387]], "relaxed_in": "r²SCAN", "starting_structure": "a guess, made by putting other elements into another crystal's structure, and relaxing or resizing it with learned potentials"}, "ground_state": {"method": "r²SCAN", "program": "our DFT code", "energy_above_hull_meV_per_atom": 2, "magnetic_order": "none"}, "run_times": {"this_property": ["Our DFT code, r²SCAN single point with Bader charges (52 atoms, 72 k-points): 36 s on 16 vCPUs (AMD EPYC)."]}}